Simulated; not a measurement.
{"material": "Cmc2₁ ZrGeTe₄(010) on I4mm Pb₂ZrTiO₆(100) [perovskite (110)]", "family": "junctions of semiconductors and insulators", "design": {"substrate": "Pb2ZrTiO6", "film": "ZrGeTe4", "fit": 1}, "method": "One abrupt interface between two stoichiometric slabs in vacuum, at 0 K, with the film strained to the substrate. Indices are on the axes of each space group's standard setting. Each crystal was relaxed beforehand in r²SCAN+rVV10 in VASP. The learned potential PET-MAD ranked its faces and endings, and with D3 chose the arrangement, and but for magnetic metals and some other magnets set the film's thinning and inner displacements and each slab's far face, which DFT holds as they are. r²SCAN+rVV10 in our DFT code (PAW, 480 eV, dipole correction) relaxed up to 6 Å on each side of the interface, and the same atoms of each slab alone, for up to three pairs of endings. The values are those of the pair with the highest work of separation less the cost of its two cuts, which is the potential's less what the bare slabs gain in DFT. That pair's bare substrate is then looked up in a table, made once beforehand, of the slabs that this library's calculations relaxed for the same cut of that face. The lowest in the same cell and on the same k-mesh is taken, unless one on another mesh, or in a smaller cell that tiles this one, is clearly lower. Any with more paired anions is passed over. The table's slab is run as it stands, in this cell and on this k-mesh, and here it's 0.27 J/m² lower than the search's own. So the work of separation, the substrate's bare levels and the dipole are that slab's. The bare film is the search's own, and may not be its lowest. The film is then joined to that slab again, as it is wherever under 0.5 J/m² of work is left. On that build the new cell ends 0.19 J/m² below the first, so it's reported, and its positions from the learned potential are that placing's. The single points of both bare slabs are then that build's too, as are the bulk runs that line the slabs up. HSE06's edges are from an earlier build, and keep the places that they have there against the middle of r²SCAN+rVV10's gap. Band edges are those of the unstrained bulk crystals in HSE06, plus any spin–orbit shift, lined up by the atoms' potentials in each slab's middle, and followed to the interface along any field there. The spin–orbit shifts of Pb₂ZrTiO₆ and ZrGeTe₄ are HSE06's own, on that build. They're how far the whole zone's edges move, against the mean potential, when the coupling is turned on.", "check_against_measurements": {"summary": "The valence offsets were compared with published measurements on 103 pairs, whatever face was measured, and the conduction offsets on 40, many of them derived from measured gaps. They were 0.91 and 0.93 eV off (root mean square). Half of the valence offsets were within 0.38 eV, but 19 missed by over 1 eV, and the worst by 3.9 eV. Sorted afterwards, those with a face that is said to be made neutral by a partly filled plane, or with a warning of a field, did no better than predicting no change, and those with a gap of over 6 eV were about 1.2 eV off. The work and the dipole are unchecked. About a fifth of the library was added after this comparison: most of its magnets, ordered alloys and semimetals, every crystal of over 24 atoms, and those with Pr, Nd or a noble gas.", "properties": {"valence offset": {"bar": "missed, with a mean error in a change of 0.92 eV, against a bar of 0.35 and 1.76 for predicting no change", "least_change_taken_as_resolved": "0.95 eV"}, "conduction offset": {"bar": "missed, with a mean error in a change of 0.70 eV, against a bar of 0.35 and 1.42 for predicting no change", "least_change_taken_as_resolved": "0.95 eV"}}}, "known_limit": "Our DFT code often warns that a k-mesh, which is shifted off Γ, lacks the crystal's symmetry. For 107 bulk crystals with that warning, the HSE06 gaps were within 0.1 eV of VASP's. Its effect on the slabs is untested.", "warnings": ["Pb₂ZrTiO₆ is a small ordered cell, which stands for a crystal whose mixed atoms are usually disordered. Its gap and band edges may differ from a random one's by a few tenths of an eV.", "Nothing tests how far the two crystals would react in time, or whether this interface could be grown. Other faces, endings or oxygen contents can give very different values."], "caution": "Some of these results are doubtful; see the notes after them.", "substrate": {"formula": "Pb2ZrTiO6", "space_group": "I4mm", "lattice_lengths_A": [5.683, 5.683, 8.287], "face": "(100)", "cells_in_the_ending": 1, "outer_planes_before_relaxing": "O₂, Pb₂ZrTiO₂ at 1.5 Å, O₄ at 2.9 Å (the cut goes through a plane of O₄, and leaves it partly filled, with O₂)", "on_the_relaxed_bare_face": "each element's outermost atom lies at a depth of 0.0 Å for Pb, 0.5 Å for O, 1.9 Å for Zr and 2.3 Å for Ti", "hse06_gap_eV": 3.11, "r2scan_rvv10_gap_without_spin_orbit_coupling_eV": 2.58, "spin_orbit_coupling_included": true, "bare_ionisation_energy_eV": 5.45, "bare_electron_affinity_eV": 2.34}, "film": {"formula": "ZrGeTe4", "space_group": "Cmc2_1", "lattice_lengths_A": [3.995, 16.255, 11.091], "face": "(010)", "cells_in_the_ending": 1, "outer_planes_before_relaxing": "Te, Te at 1.3 Å, Te at 1.7 Å, Zr at 2.2 Å", "on_the_relaxed_bare_face": "each element's outermost atom lies at a depth of 0.0 Å for Te, 2.1 Å for Zr and 3.3 Å for Ge", "note": "The lattice lengths are the unstrained crystal's, and the bare levels the strained film's.", "hse06_gap_eV": 0.61, "r2scan_rvv10_gap_without_spin_orbit_coupling_eV": 0.46, "spin_orbit_coupling_included": true, "bare_ionisation_energy_eV": 4.82, "bare_electron_affinity_eV": 4.22}, "fit": "2 cells of ZrGeTe₄(010) on 2 of Pb₂ZrTiO₆(100), in 94.2 Å² and 212 atoms; the film is strained by +3.7% and +2.5% in the plane and −2.6% along its normal", "values": {"valence_offset_eV": 0.88, "conduction_offset_eV": -1.63, "work_of_separation_J_per_m2": 0.22, "shortest_distance_across_A": 2.95, "interface_dipole_eV": 0.25, "alignment": "straddling (type I), with the lower conduction edge in ZrGeTe₄ and the higher valence edge in ZrGeTe₄"}, "standard_errors": {}, "definitions": {"valence_offset_eV": "The film's valence edge less the substrate's.", "conduction_offset_eV": "The film's conduction edge less the substrate's.", "work_of_separation_J_per_m2": "The energy to part the interface into two relaxed slabs, with the film still strained.", "shortest_distance_across_A": "The shortest distance between an atom of the substrate and one of the film.", "interface_dipole_eV": "How far joining raises the film's levels against the substrate's, from where a common vacuum level puts them."}, "search": ["the learned potential PET-MAD, with D3's dispersion, relaxed 32 placings, and has a work of separation of 0.33 J/m² for the first joined cell, against its own bare slabs", "Pb₂ZrTiO₆ ends, before relaxing and in one cell of its face, in O₂, Pb₂ZrTiO₂ at 1.5 Å, O₄ at 2.9 Å (the cut goes through a plane of O₄, and leaves it partly filled, with O₂)", "ZrGeTe₄ ends, before relaxing and in one cell of its face, in Te, Te at 1.3 Å, Te at 1.7 Å, Zr at 2.2 Å", "Pb₂ZrTiO₆'s indices are on its ordered cell's axes, and its (100) is the (110) face of its parent perovskite"], "other_endings": [], "bonding": "shortest distance across 2.95 Å (Te–O, the film's atom first); contacts within 1.17 times their covalent radii and 0.7 Å of both atoms' shortest: none", "structure": {"cell_A": [[0.0, 8.287, 0.0], [-11.366, 0.0, 0.0], [0.0, 0.0, 60.48]], "symbols": "O O Pb Pb Zr Ti O O O O O O Pb Pb Zr Ti O O O O O O Pb Pb Zr Ti O O O O O O Pb Pb Zr Ti O O O O O O Pb Pb Zr Ti O O O O O O Pb Pb Zr Ti O O O O O O Pb Pb Zr Ti O O O O O O Pb Pb Zr Ti O O O O O O Pb Pb Zr Ti O O O O O O Pb Pb Zr Ti O O O O O O Pb Pb Zr Ti O O O O O O Pb Pb Zr Ti O O O O O O Pb Pb Zr Ti O O O O O O Pb Pb Zr Ti O O O O Te Te Te Zr Te Ge Ge Te Zr Te Te Te Te Te Te Zr Te Ge Ge Te Zr Te Te Te Te Te Te Zr Te Ge Ge Te Zr Te Te Te Te Te Te Zr Te Ge Ge Te Zr Te Te Te Te Te Te Zr Te Ge Ge Te Zr Te Te Te Te Te Te Zr Te Ge Ge Te Zr Te Te Te", "substrate_atoms": 140, "positions_from_the_learned_potential_A": [[-3.87, 6.65, 7.72], [-1.33, 2.4, 7.68], [-2.9, 0.2, 8.68], [-2.56, 4.22, 8.4], [-11.12, 6.49, 8.86], [-0.09, 2.33, 8.95], [-5.88, 4.53, 8.81], [-11.07, 0.46, 8.91], [-1.11, 2.46, 10.44], [-3.96, 2.71, 9.8], [-4.41, 6.54, 10.49], [-1.64, 6.8, 10.06], [-0.1, 4.3, 11.74], [-11.21, 0.11, 11.69], [-2.87, 2.4, 11.55], [-2.76, 6.5, 11.54], [-3.03, 0.43, 11.52], [-2.65, 4.66, 11.62], [-4.22, 6.78, 13.0], [-1.46, 6.78, 13.0], [-1.38, 2.64, 13.08], [-4.3, 2.64, 13.08], [-2.84, 0.07, 14.46], [-2.84, 4.21, 14.46], [-11.37, 6.49, 14.46], [-11.37, 2.36, 14.46], [-5.68, 4.54, 14.46], [-11.37, 0.53, 14.46], [-1.38, 2.64, 15.84], [-4.3, 2.64, 15.84], [-4.22, 6.78, 15.92], [-1.46, 6.78, 15.92], [-11.37, 4.21, 17.3], [-11.37, 0.07, 17.3], [-2.84, 2.35, 17.3], [-2.84, 6.51, 17.3], [-2.84, 0.39, 17.3], [-2.84, 4.67, 17.3], [-4.22, 6.78, 18.68], [-1.46, 6.78, 18.68], [-1.38, 2.64, 18.76], [-4.3, 2.64, 18.76], [-2.84, 0.07, 20.14], [-2.84, 4.21, 20.14], [-11.37, 6.49, 20.14], [-11.37, 2.36, 20.14], [-5.68, 4.54, 20.14], [-11.37, 0.53, 20.14], [-1.38, 2.64, 21.52], [-4.3, 2.64, 21.52], [-4.35, 6.73, 21.7], [-1.59, 6.73, 21.52], [-11.15, 4.32, 22.71], [-11.22, 8.26, 23.08], [-2.78, 2.34, 23.03], [-2.78, 6.47, 23.05], [-2.92, 0.37, 23.0], [-2.97, 4.67, 22.9], [-4.25, 6.74, 24.52], [-1.34, 6.64, 24.27], [-1.59, 2.62, 24.67], [-4.5, 2.55, 24.17], [-3.23, 8.1, 26.07], [-3.48, 4.91, 27.85], [-0.2, 6.06, 25.93], [-5.69, 2.46, 25.51], [-5.3, 4.16, 26.34], [-10.29, 6.7, 27.35], [-5.47, 0.82, 26.14], [-1.91, 6.06, 26.91], [-9.55, 6.65, 7.72], [-7.01, 2.4, 7.68], [-8.59, 0.2, 8.68], [-8.25, 4.22, 8.4], [-5.44, 6.49, 8.86], [-5.77, 2.33, 8.95], [-0.2, 4.53, 8.81], [-5.39, 0.46, 8.91], [-6.79, 2.46, 10.44], [-9.64, 2.71, 9.8], [-10.09, 6.54, 10.49], [-7.32, 6.8, 10.06], [-5.78, 4.3, 11.74], [-5.52, 0.11, 11.69], [-8.56, 2.4, 11.55], [-8.44, 6.5, 11.54], [-8.71, 0.43, 11.52], [-8.34, 4.66, 11.62], [-9.9, 6.78, 13.0], [-7.15, 6.78, 13.0], [-7.06, 2.64, 13.08], [-9.99, 2.64, 13.08], [-8.52, 0.07, 14.46], [-8.52, 4.21, 14.46], [-5.68, 6.49, 14.46], [-5.68, 2.36, 14.46], [0.0, 4.54, 14.46], [-5.68, 0.53, 14.46], [-7.06, 2.64, 15.84], [-9.99, 2.64, 15.84], [-9.9, 6.78, 15.92], [-7.15, 6.78, 15.92], [-5.68, 4.21, 17.3], [-5.68, 0.07, 17.3], [-8.52, 2.35, 17.3], [-8.52, 6.51, 17.3], [-8.52, 0.39, 17.3], [-8.52, 4.67, 17.3], [-9.9, 6.78, 18.68], [-7.15, 6.78, 18.68], [-7.06, 2.64, 18.76], [-9.99, 2.64, 18.76], [-8.52, 0.07, 20.14], [-8.52, 4.21, 20.14], [-5.68, 6.49, 20.14], [-5.68, 2.36, 20.14], [0.0, 4.54, 20.14], [-5.68, 0.53, 20.14], [-7.06, 2.64, 21.52], [-9.99, 2.64, 21.52], [-10.03, 6.73, 21.7], [-7.27, 6.73, 21.52], [-5.46, 4.32, 22.71], [-5.54, 8.26, 23.08], [-8.46, 2.34, 23.03], [-8.46, 6.47, 23.05], [-8.6, 0.37, 23.0], [-8.65, 4.67, 22.9], [-9.93, 6.74, 24.52], [-7.03, 6.64, 24.27], [-7.27, 2.62, 24.67], [-10.18, 2.55, 24.17], [-8.92, 8.1, 26.07], [-9.16, 4.91, 27.85], [-5.89, 6.06, 25.93], [-0.0, 2.46, 25.51], [-10.98, 4.16, 26.34], [-4.61, 6.7, 27.35], [-11.15, 0.82, 26.14], [-7.6, 6.06, 26.91], [-0.65, 0.86, 52.8], [-3.1, 0.87, 51.6], [-9.37, 2.94, 51.25], [-1.07, 2.94, 50.72], [-5.88, 2.93, 49.7], [-8.98, 0.87, 49.54], [-3.3, 2.94, 48.9], [-0.2, 0.86, 48.72], [-6.74, 0.86, 47.71], [-3.7, 0.87, 47.19], [-8.79, 2.95, 46.87], [-6.39, 2.92, 45.57], [-0.7, 2.93, 45.0], [-3.11, 2.94, 43.69], [-9.38, 5.03, 43.37], [-1.06, 0.86, 42.85], [-5.88, 5.01, 41.79], [-8.97, 2.97, 41.66], [-3.29, 5.03, 40.99], [-0.2, 2.94, 40.86], [-6.74, 2.93, 39.79], [-3.7, 2.94, 39.28], [-8.79, 0.88, 38.95], [-6.39, 0.85, 37.65], [-0.7, 0.86, 37.08], [-3.11, 0.87, 35.78], [-9.38, 2.96, 35.45], [-1.06, 2.94, 34.94], [-5.85, 2.94, 33.9], [-8.96, 0.88, 33.75], [-3.26, 2.94, 33.07], [-0.19, 0.87, 32.95], [-6.75, 0.87, 31.92], [-3.7, 0.87, 31.36], [-8.78, 2.95, 31.02], [-6.34, 2.94, 29.8], [-0.65, 5.01, 52.8], [-3.1, 5.01, 51.6], [-9.37, 7.09, 51.25], [-1.07, 7.08, 50.72], [-5.88, 7.08, 49.7], [-8.98, 5.01, 49.54], [-3.3, 7.09, 48.9], [-0.2, 5.01, 48.72], [-6.74, 5.0, 47.71], [-3.7, 5.02, 47.19], [-8.79, 7.1, 46.87], [-6.39, 7.06, 45.57], [-0.7, 7.07, 45.0], [-3.11, 7.08, 43.69], [-9.38, 0.88, 43.37], [-1.06, 5.01, 42.85], [-5.88, 0.87, 41.79], [-8.97, 7.11, 41.66], [-3.29, 0.88, 40.99], [-0.2, 7.09, 40.86], [-6.74, 7.07, 39.79], [-3.7, 7.09, 39.28], [-8.79, 5.03, 38.95], [-6.39, 4.99, 37.65], [-0.7, 5.0, 37.08], [-3.11, 5.01, 35.78], [-9.38, 7.1, 35.45], [-1.06, 7.08, 34.94], [-5.85, 7.09, 33.9], [-8.96, 5.03, 33.75], [-3.26, 7.09, 33.07], [-0.19, 5.01, 32.95], [-6.75, 5.02, 31.92], [-3.7, 5.01, 31.36], [-8.78, 7.09, 31.02], [-6.34, 7.09, 29.8]], "relaxed_positions_A": [[-3.87, 6.65, 7.72], [-1.33, 2.4, 7.68], [-2.9, 0.2, 8.68], [-2.56, 4.22, 8.4], [-11.12, 6.49, 8.86], [-0.09, 2.33, 8.95], [-5.88, 4.53, 8.81], [-11.07, 0.46, 8.91], [-1.11, 2.46, 10.44], [-3.96, 2.71, 9.8], [-4.41, 6.54, 10.49], [-1.64, 6.8, 10.06], [-0.1, 4.3, 11.74], [-11.21, 0.11, 11.69], [-2.87, 2.4, 11.55], [-2.76, 6.5, 11.54], [-3.03, 0.43, 11.52], [-2.65, 4.66, 11.62], [-4.22, 6.78, 13.0], [-1.46, 6.78, 13.0], [-1.38, 2.64, 13.08], [-4.3, 2.64, 13.08], [-2.84, 0.07, 14.46], [-2.84, 4.21, 14.46], [-11.37, 6.49, 14.46], [-11.37, 2.36, 14.46], [-5.68, 4.54, 14.46], [-11.37, 0.53, 14.46], [-1.38, 2.64, 15.84], [-4.3, 2.64, 15.84], [-4.22, 6.78, 15.92], [-1.46, 6.78, 15.92], [-11.37, 4.21, 17.3], [-11.37, 0.07, 17.3], [-2.84, 2.35, 17.3], [-2.84, 6.51, 17.3], [-2.84, 0.39, 17.3], [-2.84, 4.67, 17.3], [-4.22, 6.78, 18.68], [-1.46, 6.78, 18.68], [-1.38, 2.64, 18.76], [-4.3, 2.64, 18.76], [-2.84, 0.07, 20.14], [-2.84, 4.21, 20.14], [-11.37, 6.49, 20.14], [-11.37, 2.36, 20.14], [-5.68, 4.54, 20.14], [-11.37, 0.53, 20.14], [-1.38, 2.64, 21.52], [-4.3, 2.64, 21.52], [-4.36, 6.71, 21.72], [-1.6, 6.71, 21.51], [-11.15, 4.33, 22.71], [-11.21, 8.28, 23.07], [-2.79, 2.33, 23.03], [-2.77, 6.48, 23.05], [-2.91, 0.37, 22.97], [-2.98, 4.67, 22.92], [-4.23, 6.78, 24.55], [-1.33, 6.66, 24.25], [-1.61, 2.61, 24.67], [-4.52, 2.49, 24.18], [-3.22, 8.13, 26.13], [-3.35, 4.83, 27.72], [-0.18, 6.12, 25.92], [-5.71, 2.43, 25.52], [-5.34, 4.17, 26.26], [-10.26, 6.73, 27.34], [-5.5, 0.82, 26.22], [-1.89, 6.19, 26.92], [-9.55, 6.65, 7.72], [-7.01, 2.4, 7.68], [-8.59, 0.2, 8.68], [-8.25, 4.22, 8.4], [-5.44, 6.49, 8.86], [-5.77, 2.33, 8.95], [-0.2, 4.53, 8.81], [-5.39, 0.46, 8.91], [-6.79, 2.46, 10.44], [-9.64, 2.71, 9.8], [-10.09, 6.54, 10.49], [-7.32, 6.8, 10.06], [-5.78, 4.3, 11.74], [-5.52, 0.11, 11.69], [-8.56, 2.4, 11.55], [-8.44, 6.5, 11.54], [-8.71, 0.43, 11.52], [-8.34, 4.66, 11.62], [-9.9, 6.78, 13.0], [-7.15, 6.78, 13.0], [-7.06, 2.64, 13.08], [-9.99, 2.64, 13.08], [-8.52, 0.07, 14.46], [-8.52, 4.21, 14.46], [-5.68, 6.49, 14.46], [-5.68, 2.36, 14.46], [0.0, 4.54, 14.46], [-5.68, 0.53, 14.46], [-7.06, 2.64, 15.84], [-9.99, 2.64, 15.84], [-9.9, 6.78, 15.92], [-7.15, 6.78, 15.92], [-5.68, 4.21, 17.3], [-5.68, 0.07, 17.3], [-8.52, 2.35, 17.3], [-8.52, 6.51, 17.3], [-8.52, 0.39, 17.3], [-8.52, 4.67, 17.3], [-9.9, 6.78, 18.68], [-7.15, 6.78, 18.68], [-7.06, 2.64, 18.76], [-9.99, 2.64, 18.76], [-8.52, 0.07, 20.14], [-8.52, 4.21, 20.14], [-5.68, 6.49, 20.14], [-5.68, 2.36, 20.14], [0.0, 4.54, 20.14], [-5.68, 0.53, 20.14], [-7.06, 2.64, 21.52], [-9.99, 2.64, 21.52], [-10.04, 6.72, 21.71], [-7.28, 6.73, 21.51], [-5.46, 4.32, 22.72], [-5.53, 8.27, 23.07], [-8.47, 2.34, 23.03], [-8.45, 6.48, 23.05], [-8.6, 0.37, 22.98], [-8.65, 4.67, 22.91], [-9.91, 6.77, 24.52], [-7.0, 6.64, 24.24], [-7.29, 2.58, 24.67], [-10.2, 2.55, 24.17], [-8.9, 8.14, 26.09], [-9.14, 4.91, 27.79], [-5.86, 6.08, 25.91], [-0.02, 2.47, 25.51], [-11.05, 4.2, 26.3], [-4.58, 6.63, 27.41], [-11.17, 0.83, 26.13], [-7.57, 6.12, 26.88], [-0.63, 0.87, 52.76], [-3.09, 0.87, 51.56], [-9.35, 2.95, 51.21], [-1.05, 2.94, 50.68], [-5.86, 2.94, 49.66], [-8.97, 0.87, 49.5], [-3.28, 2.94, 48.86], [-0.18, 0.87, 48.68], [-6.72, 0.86, 47.67], [-3.68, 0.87, 47.16], [-8.77, 2.96, 46.83], [-6.37, 2.92, 45.53], [-0.69, 2.93, 44.96], [-3.09, 2.94, 43.65], [-9.37, 5.03, 43.33], [-1.04, 0.86, 42.82], [-5.87, 5.01, 41.75], [-8.96, 2.97, 41.62], [-3.27, 5.03, 40.95], [-0.18, 2.95, 40.82], [-6.72, 2.93, 39.76], [-3.68, 2.95, 39.24], [-8.77, 0.89, 38.92], [-6.37, 0.85, 37.61], [-0.69, 0.86, 37.04], [-3.09, 0.87, 35.74], [-9.37, 2.96, 35.42], [-1.04, 2.94, 34.9], [-5.82, 2.96, 33.82], [-8.93, 0.88, 33.72], [-3.24, 2.93, 33.01], [-0.16, 0.88, 32.91], [-6.73, 0.86, 31.87], [-3.68, 0.87, 31.28], [-8.77, 2.93, 31.03], [-6.38, 2.94, 29.72], [-0.63, 5.01, 52.76], [-3.09, 5.02, 51.56], [-9.35, 7.09, 51.21], [-1.05, 7.08, 50.68], [-5.86, 7.08, 49.66], [-8.97, 5.02, 49.5], [-3.28, 7.09, 48.86], [-0.18, 5.01, 48.68], [-6.72, 5.0, 47.67], [-3.68, 5.02, 47.16], [-8.77, 7.1, 46.83], [-6.37, 7.06, 45.53], [-0.69, 7.08, 44.96], [-3.09, 7.09, 43.65], [-9.37, 0.89, 43.33], [-1.04, 5.01, 42.82], [-5.87, 0.87, 41.75], [-8.96, 7.12, 41.62], [-3.27, 0.88, 40.95], [-0.18, 7.09, 40.82], [-6.72, 7.08, 39.76], [-3.68, 7.09, 39.24], [-8.77, 5.03, 38.92], [-6.37, 4.99, 37.61], [-0.69, 5.0, 37.04], [-3.09, 5.01, 35.74], [-9.37, 7.1, 35.42], [-1.04, 7.09, 34.9], [-5.83, 7.09, 33.85], [-8.93, 5.03, 33.71], [-3.24, 7.12, 33.03], [-0.16, 5.02, 32.91], [-6.73, 5.04, 31.85], [-3.69, 5.04, 31.32], [-8.78, 7.08, 31.01], [-6.38, 7.13, 29.7]], "largest_force_eV_per_A": 0.023}, "notes_on_the_results": {"warnings": ["Pb₂ZrTiO₆'s bare levels, and so the dipole, are those of its partly filled plane, and may be far from a real surface's. So may the line-up, where the crystals hardly bond.", "The joined cell has rearranged, moving an atom of O in Pb₂ZrTiO₆ by 2.9 Å, and another search could end elsewhere.", "Alone, the slab of Pb₂ZrTiO₆ has rearranged, moving an atom of O by 2.9 Å, much as in the joined cell. Its bare levels are that slab's, and the work is measured against it.", "The comparison with measurements had each search's own bare slabs and joined cell, so it doesn't test a work that is found this way.", "The comparison with measurements had no search of the whole zone, and took every spin–orbit shift from r²SCAN, so it doesn't test how the edges of Pb₂ZrTiO₆ and ZrGeTe₄ are found here."]}, "run_times": ["structure search with the learned potential PET-MAD and D3 (212 atoms): 994 s on 16 vCPUs (AMD EPYC).", "r²SCAN+rVV10 potentials and edges of a bulk crystal in our DFT code, 2 runs (10 to 12 atoms): 7 to 12 s each on 16 vCPUs (AMD EPYC).", "HSE06 band edges of a bulk crystal in our DFT code, 2 runs (10 to 12 atoms): 29 to 39 s each on 16 vCPUs (AMD EPYC, Intel Xeon).", "r²SCAN+rVV10 relaxation of a slab in our DFT code, 3 runs (72 to 212 atoms): 133 to 1,376 s each on 16 vCPUs (Intel Xeon).", "r²SCAN+rVV10 single point of a slab in our DFT code, 3 runs (72 to 212 atoms): 87 to 592 s each on 16 vCPUs (Intel Xeon).", "r²SCAN+rVV10 single point of the table's slab in our DFT code (140 atoms): 216 s on 16 vCPUs (Intel Xeon).", "r²SCAN+rVV10 single point of a slab in our DFT code, 2 runs (212 atoms): 202 to 611 s each on 32 vCPUs (AMD EPYC, Intel Xeon).", "r²SCAN+rVV10 single point of a slab in our DFT code (140 atoms): 82 s on 16 vCPUs (AMD EPYC).", "r²SCAN+rVV10 single point of a slab in our DFT code (72 atoms): 147 s on 8 vCPUs (AMD EPYC).", "potentials and band edges of a bulk crystal in our DFT code, in r²SCAN+rVV10, 2 runs (10 to 12 atoms): 8 to 27 s each on 16 vCPUs (Intel Xeon).", "search of a film's placings with the learned potential PET-MAD and D3 (212 atoms): 114 s on 16 vCPUs (Intel Xeon).", "r²SCAN+rVV10 relaxation of a slab in our DFT code (212 atoms): 436 s on 32 vCPUs (AMD EPYC).", "HSE06 band edges of Pb₂ZrTiO₆, at listed points and over the zone, in our DFT code (10 atoms): 21 s on 16 vCPUs (AMD EPYC).", "HSE06 band edges of Pb₂ZrTiO₆ over the zone, without and with spin–orbit coupling, each started from r²SCAN, in our DFT code (10 atoms): 351 s on 16 vCPUs (Intel Xeon).", "HSE06 band edges of ZrGeTe₄, at listed points and over the zone, in our DFT code (12 atoms): 24 s on 16 vCPUs (Intel Xeon).", "HSE06 band edges of ZrGeTe₄ over the zone, without and with spin–orbit coupling, each started from r²SCAN, in our DFT code (12 atoms): 231 s on 16 vCPUs (Intel Xeon)."]}